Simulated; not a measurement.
{"what": "the In 3d XPS line, atom by atom", "series": ["the In 3d line in this stack, by the atom's bonds and depth, with typical atoms of the commonest and the most unlike bondings"], "stack": "amorphous HfO₂ on amorphous InGaZn₄O₇", "model": "The clean cell has 263 atoms and is 11.0 × 11.0 Å in the plane. It repeats 14 Å of amorphous InGaZn₄O₇ and 12 Å of amorphous HfO₂, with no vacuum. The periodic stack has 14 Å of amorphous InGaZn₄O₇ and 12 Å of amorphous HfO₂, with two abrupt interfaces and no hydrogen. Both glasses were melted and quenched together, with walls to keep their cations from mixing, on the learned potential NEP89, and then annealed on the learned potential PET-MAD, while a restraint kept the layers from polarising along the normal. This one was chosen from 10 that r²SCAN relaxed, by their energies, gaps, built-in fields and odd coordinations. r²SCAN aged it by keeping whichever of 560 local disturbances lowered it, and relaxed its atoms and its period at a fixed area. It is one model of many possible local structures.", "method": "XPS binding energies by ΔSCF in VASP 6.6.1, with plane waves to 420 eV and PAW potentials, in the screened hybrid HSE06, the meta-GGA r²SCAN and the GGA PBEsol, each self-consistent. A binding energy is the total energy with one core electron taken from one atom, less the ground state's, with the atoms held. The valence electrons relax about the hole. The hole is spherical and has no spin, and the other core electrons are frozen, so there are no multiplets, spin–orbit splittings, satellites or widths. The structures were relaxed beforehand in our DFT code's HSE06. The runs have the one k-point (¼, ¼, ¼). The electron leaves the cell, and the hole's periodic images are removed by this study's own solution of Komsa and Pasquarello's model, with the layers' calculated optical permittivities. That leaves a lone hole at its nearest interface, with the thick layer on each side going on for ever, and with any layer of under 8.5 Å between them as it is. No layer has free carriers. The PAW files are Ga_d, Hf_sv_GW, In_d, O and Zn. VASP's warning from BRMIX comes once, as a charged cell's run starts from neutral atoms' densities, and is harmless there. Where mixing didn't settle, a run went on by direct minimisation, and any error from FEXCP is that first try's.", "known_errors": "Against measurements, this study's HSE06 values (r²SCAN's at metals) were off on average by 0.32 eV (28.4%) in 55 shifts of atoms at interfaces or defects (with the right sign in 50 of the 51 of 0.3 eV or more), 0.33 eV (12.1%) in 16 shifts between layers (with the right sign in 16 of the 16 of 0.3 eV or more) and 0.42 eV (42% of a typical shift of 1 eV) in 38 lines counted from another element's or from a metal's Fermi level. Our marks are 25% with nine right signs in ten for each of the first two groups, and 0.5 eV for the third. By those, the first misses. Without GeO₂'s values, whose miss led us to change Ge's PAW file, the first group was 0.29 eV (26.6%) off, and the first misses. 49 more measured values have no calculated one. A measured peak's assignment to a bonding is itself often inferred, and some were measured on another shell, as Ga's and Ge's 3d. Of the shifts in the first two groups, In's 2 were 0.20 eV (41%) off, too small. As a test of the frozen core, HSE06's shifts between gas molecules were set against all-electron ΔSCF in PySCF: In 3d was, in one shift, within 0.01 eV (1%). In r²SCAN, a cell of twice the area moved six shifts in three clean stacks by up to 0.04 eV (4% of a shift of 1 eV), and a 4 × 4 mesh of k-points by up to 0.01. A shift between two layers includes this model's interface dipole. Its error can only be judged from the band offsets, which have the functional's own error too.", "conventions": "A shift is positive where the binding energy is higher, and counts from a layer's mean line in the clean stack: In 3d from that of the amorphous InGaZn₄O₇. A mean line is that of the layer's regular inner atoms, with their mean initial state and the mean screening of up to three of them. A shift's initial-state part is that of the core's Kohn–Sham level in the ground state, and its final-state part is the rest, which comes from how the hole is screened. Where both layers have an element, each atom's shift counts from the layer in which it lies. No shift between the two layers is given, since this model's interface dipole is probably far from a real stack's. Each binding energy is calculated as a difference from the same line in a gas. A shift uses no measured value. The valence edge of amorphous InGaZn₄O₇ is its bulk's, at the layer's middle in the clean stack, in each functional's own bands, and a crystal's includes spin–orbit coupling. Its distance from this cell's last filled level is our DFT code's, with r²SCAN's for PBEsol. A measurement from the Fermi level is higher by that level's height over the edge. An IAO charge is an atom's charge in our DFT code's intrinsic atomic orbitals, in HSE06, without the hole. Atoms keep their numbers in the clean stack. A depth counts from the plane that divides two layers, which an interface's own atoms can lie on either side of. Interface 1 is amorphous InGaZn₄O₇ under amorphous HfO₂. Interface 2 is amorphous InGaZn₄O₇ over amorphous HfO₂.", "mean_lines": [{"line": "In 3d", "layer": "amorphous InGaZn₄O₇", "inner_atoms": 8, "of_which_a_hole_counts_in_the_mean": 3, "shift_eV": "the zero", "In 3d binding energy from the valence edge of amorphous InGaZn₄O₇, less that of gaseous InCl₃ from the vacuum, eV": {"HSE06": -11.06, "r²SCAN": -10.29, "PBEsol": -10.1}, "standard_deviation_of_their_initial_state_shifts_in_PBEsol_eV": 0.2, "slope_of_the_layer's_initial_state_shifts_along_z_in_PBEsol_eV_per_nm": -0.12, "part of the line that is screening by the other layers, in the continuum model, eV": -0.01}], "atoms_with_a_hole": [{"atom": "In19", "place": "7.1 Å into the amorphous InGaZn₄O₇ from interface 1", "bonds_angstrom": {"O118": 2.113, "O208": 2.128, "O87": 2.202, "O102": 2.239, "O128": 2.25, "O123": 2.321}, "iao_charge": 1.16, "In 3d shift, eV": {"HSE06": -0.13, "r²SCAN": -0.12, "PBEsol": -0.11}, "parts_of_PBEsol's_shift_eV": {"initial_state": -0.15, "final_state": 0.04}}, {"atom": "In16", "place": "6.0 Å into the amorphous InGaZn₄O₇ from interface 1", "bonds_angstrom": {"O85": 2.115, "O246": 2.137, "O87": 2.184, "O95": 2.194, "O261": 2.364, "O216": 2.408}, "iao_charge": 1.08, "In 3d shift, eV": {"HSE06": 0.26, "r²SCAN": 0.24, "PBEsol": 0.2}, "parts_of_PBEsol's_shift_eV": {"initial_state": 0.23, "final_state": -0.03}}, {"atom": "In22", "place": "4.8 Å into the amorphous InGaZn₄O₇ from interface 1", "bonds_angstrom": {"O87": 2.071, "O83": 2.084, "O261": 2.129, "O101": 2.137, "O140": 2.295}, "iao_charge": 1.1, "In 3d shift, eV": {"HSE06": 0.21, "r²SCAN": 0.19, "PBEsol": 0.18}, "parts_of_PBEsol's_shift_eV": {"initial_state": 0.21, "final_state": -0.03}}, {"atom": "In15", "place": "4.6 Å into the amorphous InGaZn₄O₇ from interface 1", "bonds_angstrom": {"O240": 2.137, "O109": 2.186, "O123": 2.207, "O140": 2.218, "O111": 2.232, "O83": 2.376}, "iao_charge": 1.08, "In 3d shift, eV": {"HSE06": 0.04, "r²SCAN": 0.05, "PBEsol": 0.02}, "parts_of_PBEsol's_shift_eV": {"initial_state": 0.04, "final_state": -0.02}}, {"atom": "In18", "place": "1.6 Å into the amorphous InGaZn₄O₇ from interface 2", "bonds_angstrom": {"O126": 2.059, "O197": 2.067, "O257": 2.116, "O263": 2.141, "O252": 2.283}, "iao_charge": 1.07, "In 3d shift, eV": {"HSE06": -0.28, "r²SCAN": -0.26, "PBEsol": -0.2}, "parts_of_PBEsol's_shift_eV": {"initial_state": -0.22, "final_state": 0.02}}], "agreement_of_the_functionals_on_those_shifts": {"margin": 0.1, "all methods": {"on_each_atom's_sign": {"agree": 4, "disagree": 0, "too_close_to_tell": 1}, "on_each_pair's_order": {"agree": 8, "disagree": 0, "too_close_to_tell": 2}}, "r²SCAN against HSE06": {"on_each_atom's_sign": {"agree": 4, "disagree": 0, "too_close_to_tell": 1}, "on_each_pair's_order": {"agree": 9, "disagree": 0, "too_close_to_tell": 1}, "mean_difference": 0.0, "mean_absolute_difference_as_percent_of_the_mean_size": 8.7, "mean_absolute_difference_in_changes_between_atoms_as_percent_of_their_mean_size": 7.7}, "PBEsol against HSE06": {"on_each_atom's_sign": {"agree": 4, "disagree": 0, "too_close_to_tell": 1}, "on_each_pair's_order": {"agree": 8, "disagree": 0, "too_close_to_tell": 2}, "mean_difference": -0.002, "mean_absolute_difference_as_percent_of_the_mean_size": 22.8, "mean_absolute_difference_in_changes_between_atoms_as_percent_of_their_mean_size": 23.2}}, "PBEsol's initial-state shifts of all the In atoms, with no hole": [{"layer": "amorphous InGaZn₄O₇", "bonded_to": "five O", "atoms": 6, "mean_eV": 0.01, "range_eV": [-0.22, 0.21]}, {"layer": "amorphous InGaZn₄O₇", "bonded_to": "six O", "atoms": 5, "mean_eV": -0.05, "range_eV": [-0.4, 0.23]}], "median minutes for one hole on 32 CPUs, with each functional starting from the last one's orbitals": {"PBEsol": 5.9, "r²SCAN": 5.6, "HSE06": 63.6}, "run_times": ["single points of the ground state in VASP, in PBEsol, then r²SCAN, then HSE06 (263 atoms): 6,777 s on 32 vCPUs (AMD EPYC).", "single points with a core hole in VASP, in PBEsol, then r²SCAN, then HSE06, 5 runs (263 atoms): 4,307 to 6,412 s each on 32 vCPUs (AMD EPYC, Intel Xeon)."]}